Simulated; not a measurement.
{"formula": "FrAlF4·2H2O", "space_group": "C2/c", "property": "effective masses", "method": {"name": "r²SCAN without spin–orbit coupling or phonons, as the bare bands' conductivity masses, averaged over each edge's carriers at 300 K", "program": "The DFT code and BoltzTraP2 26.3.1"}, "notes": ["A carrier's mass is the harmonic mean over directions.", "The distance to the next band is the least at one k-point, among the states within 0.1 eV of the edge.", "A density-of-states mass gives the effective density of states at 300 K, and can lie under the conductivity mass where a band isn't parabolic.", "Spin–orbit coupling on its heavy atoms can change the masses markedly.", "Coordinates of k are in the reciprocal axes of the conventional cell.", "The remaining notes are on the crystal's structure and ground state.", "Nearly all the compounds of Fr from which the hull is built are copies of like elements' compounds, so a missing competing phase is likelier than usual.", "The gap in r²SCAN is typically 20 to 30% too narrow, by our tests."], "caution": "Some of these results are doubtful; see the notes after them.", "structure": {"cell": {"a": 11.437, "b": 6.852, "c": 8.857, "beta": 123.1}, "sites": [["Fr", "4e", 0, 0.2277, 0.25], ["Al", "4c", 0.25, 0.25, 0], ["O", "8f", 0.1449, 0.3391, 0.753], ["H", "8f", 0.0567, 0.2729, 0.6645], ["H", "8f", 0.1827, 0.4075, 0.6901], ["F", "8f", 0.0904, 0.1686, 0.9709], ["F", "8f", 0.2274, 0.4875, 0.0701]], "relaxed_in": "r²SCAN", "starting_structure": "a guess, made by putting other elements into another crystal's structure, with its cell estimated from like compounds, by learned potentials and a fit to DFT's volumes"}, "values": {"electron_mass_mₑ": 0.47, "electron_masses_by_direction_mₑ": {"at 9° from the normal to the ab plane": 0.44, "at 9° from a": 0.46, "along b": 0.5}, "electron_density_of_states_mass_mₑ": 0.46, "effective_density_of_conduction_states_at_300_K_per_cm3": 8e+18, "conduction_bottom_at": "Γ", "distance_to_the_next_conduction_band_eV": 1.97, "hole_mass_mₑ": 12, "hole_masses_by_direction_mₑ": {"at 11° from [101]": 6.3, "along b": 15, "at 6° from [10−1]": 32}, "hole_density_of_states_mass_mₑ": 8.5, "effective_density_of_valence_states_at_300_K_per_cm3": 6.3e+20, "valence_top_at": "zone-boundary point k = (1, 0, 0)", "distance_to_the_next_valence_band_eV": 0.0}, "ground_state": {"method": "r²SCAN", "program": "dft", "energy_above_hull_meV_per_atom": 0, "magnetic_order": "none"}, "notes_on_the_results": {"on_the_method": {"known_error": "We have no test on bands as narrow as its holes', whose masses depend strongly on the functional, and whose real carriers often hop as small polarons, while in our tests the electrons' masses of 12 semiconductors were 8% off HSE06's."}}, "run_times": {"this_property": ["r²SCAN single point with band energies, 5 runs (24 atoms, 36 k-points): from 7 s (bands at 59 k-points) to 21 s (bands at 320 k-points) on 16 vCPUs (AMD EPYC), summing to 83 s.", "r²SCAN single point with band energies (24 atoms, 36 k-points, bands at 5 k-points): 10 s on 4 vCPUs (AMD EPYC).", "BoltzTraP2, band interpolation and Boltzmann transport (24 atoms, 7 bands, 496 irreducible k-points): 19 s on 4 vCPUs (Intel Xeon).", "Together these used 24 vCPU-minutes."]}}